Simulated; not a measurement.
{"material": "P6₃/mmc MoS₂(0001) on P4mm PbTiO₃(100)", "family": "junctions of semiconductors and insulators", "design": {"substrate": "PbTiO3", "film": "MoS2", "fit": 1}, "method": "One abrupt interface between two stoichiometric slabs in vacuum, at 0 K, with the film strained to the substrate. Indices are on the axes of each space group's standard setting. Each crystal was relaxed beforehand in r²SCAN+rVV10 in VASP. The learned potential PET-MAD ranked its faces and endings, and with D3 chose the arrangement, and but for magnetic metals and some other magnets set the film's thinning and inner displacements and each slab's far face, which DFT holds as they are. r²SCAN+rVV10 in our DFT code (PAW, 480 eV, dipole correction) relaxed up to 6 Å on each side of the interface, and the same atoms of each slab alone, for up to three pairs of endings. The values are those of the pair with the highest work of separation less the cost of its two cuts, which is the potential's less what the bare slabs gain in DFT. Band edges are those of the unstrained bulk crystals in HSE06, plus any spin–orbit shift from r²SCAN in VASP, lined up by the atoms' potentials in each slab's middle, and followed to the interface along any field there.", "check_against_measurements": {"summary": "The valence offsets were compared with published measurements on 103 pairs, whatever face was measured, and the conduction offsets on 40, many of them derived from measured gaps. They were 0.91 and 0.93 eV off (root mean square). Half of the valence offsets were within 0.38 eV, but 19 missed by over 1 eV, and the worst by 3.9 eV. Sorted afterwards, those with a face that is said to be made neutral by a partly filled plane, or with a warning of a field, did no better than predicting no change, and those with a gap of over 6 eV were about 1.2 eV off. The work and the dipole are unchecked. About a fifth of the library was added after this comparison: most of its magnets, ordered alloys and semimetals, every crystal of over 24 atoms, and those with Pr, Nd or a noble gas.", "properties": {"valence offset": {"bar": "missed, with a mean error in a change of 0.92 eV, against a bar of 0.35 and 1.76 for predicting no change", "least_change_taken_as_resolved": "0.95 eV"}, "conduction offset": {"bar": "missed, with a mean error in a change of 0.70 eV, against a bar of 0.35 and 1.42 for predicting no change", "least_change_taken_as_resolved": "0.95 eV"}}}, "warnings": ["Nothing tests how far the two crystals would react in time, or whether this interface could be grown. Other faces, endings or oxygen contents can give very different values."], "substrate": {"formula": "PbTiO3", "space_group": "P4mm", "lattice_lengths_A": [3.895, 3.895, 4.133], "face": "(100)", "cells_in_the_ending": 1, "outer_planes_before_relaxing": "TiO₂, PbO at 1.9 Å", "on_the_relaxed_bare_face": "each element's outermost atom lies at a depth of 0.0 Å for O, 0.2 Å for Ti and 1.8 Å for Pb", "hse06_gap_eV": 2.86, "r2scan_rvv10_gap_without_spin_orbit_coupling_eV": 2.0, "spin_orbit_coupling_included": true, "bare_ionisation_energy_eV": 6.13, "bare_electron_affinity_eV": 3.27}, "film": {"formula": "MoS2", "space_group": "P6_3/mmc", "lattice_lengths_A": [3.175, 3.175, 12.402], "face": "(0001)", "cells_in_the_ending": 1, "outer_planes_before_relaxing": "S, Mo at 1.6 Å", "on_the_relaxed_bare_face": "each element's outermost atom lies at a depth of 0.0 Å for S and 1.5 Å for Mo", "note": "The lattice lengths are the unstrained crystal's, and the bare levels the strained film's.", "hse06_gap_eV": 1.45, "r2scan_rvv10_gap_without_spin_orbit_coupling_eV": 1.01, "spin_orbit_coupling_included": true, "bare_ionisation_energy_eV": 5.78, "bare_electron_affinity_eV": 4.34}, "fit": "9 cells of MoS₂(0001) on 5 of PbTiO₃(100), with [1-100] along [011], in 80.5 Å² and 233 atoms; the film is strained by +4.9% and −2.3% in the plane and +0.1% along its normal", "values": {"valence_offset_eV": 0.1, "conduction_offset_eV": -1.31, "work_of_separation_J_per_m2": 0.52, "shortest_distance_across_A": 2.83, "interface_dipole_eV": -0.24, "alignment": "between types I and II, as the two valence edges are nearly level"}, "standard_errors": {}, "definitions": {"valence_offset_eV": "The film's valence edge less the substrate's.", "conduction_offset_eV": "The film's conduction edge less the substrate's.", "work_of_separation_J_per_m2": "The energy to part the interface into two relaxed slabs, with the film still strained.", "shortest_distance_across_A": "The shortest distance between an atom of the substrate and one of the film.", "interface_dipole_eV": "How far joining raises the film's levels against the substrate's, from where a common vacuum level puts them."}, "search": ["the learned potential PET-MAD, with D3's dispersion, relaxed 32 placings of 2 pairs of endings, and has a work of separation of 0.65 J/m² for this one", "PbTiO₃ ends, before relaxing and in one cell of its face, in TiO₂, PbO at 1.9 Å", "MoS₂ ends, before relaxing and in one cell of its face, in S, Mo at 1.6 Å"], "other_endings": ["in the same DFT with PbTiO₃ ending in PbO, TiO₂ at 1.9 Å, which ranks 0.14 J/m² behind: valence offset −0.43 eV, conduction offset −1.84 eV, dipole +0.22 eV and work of separation 0.38 J/m², with a bare ionisation energy of 5.13 eV for PbTiO₃ and S–Pb nearest across (its joined cell's furthest atom, of Pb, moved 0.20 Å)"], "bonding": "shortest distance across 2.83 Å (S–Ti, the film's atom first); contacts within 1.17 times their covalent radii and 0.7 Å of both atoms' shortest: S–Ti 5.0 per nm² at 2.83–3.05 Å", "structure": {"cell_A": [[3.895, 4.133, 0.0], [-11.686, 8.266, 0.0], [0.0, 0.0, 56.0]], "symbols": "Pb O Ti O O Pb O Ti O O Pb O Ti O O Pb O Ti O O Pb O Ti O O Pb O Ti O O Pb O Ti O O Pb O Ti O O Pb O Ti O O Pb O Ti O O Pb O Ti O O Pb O Ti O O Pb O Ti O O Pb O Ti O O Pb O Ti O O Pb O Ti O O Pb O Ti O O Pb O Ti O O Pb O Ti O O Pb O Ti O O Pb O Ti O O Pb O Ti O O Pb O Ti O O Pb O Ti O O Pb O Ti O O S Mo S S Mo S S Mo S S Mo S S Mo S S Mo S S Mo S S Mo S S Mo S S Mo S S Mo S S Mo S S Mo S S Mo S S Mo S S Mo S S Mo S S Mo S S Mo S S Mo S S Mo S S Mo S S Mo S S Mo S S Mo S S Mo S S Mo S S Mo S S Mo S S Mo S S Mo S S Mo S S Mo S S Mo S S Mo S S Mo S", "substrate_atoms": 125, "positions_from_the_learned_potential_A": [[-7.78, 8.09, 7.14], [-5.85, 10.85, 7.13], [-5.84, 10.48, 8.97], [-5.85, 8.7, 8.99], [-7.79, 10.84, 9.01], [-7.78, 8.25, 11.0], [-5.85, 10.82, 10.98], [-5.84, 10.5, 12.91], [-5.84, 8.71, 12.91], [-7.79, 10.81, 12.91], [-7.79, 8.28, 14.86], [-5.84, 10.81, 14.86], [-5.84, 10.5, 16.81], [-5.84, 8.71, 16.81], [-7.79, 10.81, 16.81], [-7.79, 8.28, 18.75], [-5.84, 10.81, 18.75], [-5.82, 10.49, 20.68], [-5.84, 8.73, 20.69], [-7.79, 10.82, 20.69], [-7.76, 8.34, 22.82], [-5.83, 10.79, 22.65], [-5.83, 10.51, 24.47], [-5.85, 8.74, 24.5], [-7.79, 10.76, 24.55], [-3.89, 3.96, 7.14], [-1.95, 6.71, 7.13], [-1.94, 6.35, 8.97], [-1.95, 4.57, 8.99], [-3.9, 6.71, 9.01], [-3.89, 4.12, 11.0], [-1.95, 6.69, 10.98], [-1.95, 6.36, 12.91], [-1.95, 4.58, 12.91], [-3.9, 6.68, 12.91], [-3.9, 4.15, 14.86], [-1.95, 6.68, 14.86], [-1.95, 6.36, 16.81], [-1.95, 4.58, 16.81], [-3.9, 6.68, 16.81], [-3.9, 4.15, 18.75], [-1.95, 6.68, 18.75], [-1.93, 6.36, 20.69], [-1.95, 4.59, 20.68], [-3.9, 6.68, 20.69], [-3.86, 4.2, 22.8], [-1.94, 6.65, 22.65], [-1.93, 6.38, 24.49], [-1.95, 4.62, 24.53], [-3.91, 6.64, 24.56], [-3.89, 8.09, 7.14], [-5.85, 6.71, 7.13], [-5.84, 6.35, 8.97], [-5.85, 4.57, 8.99], [-7.79, 6.71, 9.01], [-3.89, 8.25, 11.0], [-5.85, 6.69, 10.98], [-5.84, 6.36, 12.91], [-5.84, 4.58, 12.91], [-7.79, 6.68, 12.91], [-3.9, 8.28, 14.86], [-5.84, 6.68, 14.86], [-5.84, 6.36, 16.81], [-5.84, 4.58, 16.81], [-7.79, 6.68, 16.81], [-3.9, 8.28, 18.75], [-5.84, 6.68, 18.75], [-5.83, 6.35, 20.69], [-5.84, 4.59, 20.68], [-7.79, 6.68, 20.67], [-3.9, 8.32, 22.78], [-5.86, 6.64, 22.65], [-5.83, 6.33, 24.49], [-5.84, 4.57, 24.52], [-7.78, 6.65, 24.62], [-7.78, 12.23, 7.14], [1.95, 2.58, 7.13], [1.95, 2.21, 8.97], [-9.74, 8.7, 8.99], [-0.0, 2.58, 9.01], [-7.78, 12.38, 11.0], [1.94, 2.56, 10.98], [1.95, 2.23, 12.91], [-9.74, 8.71, 12.91], [-0.0, 2.54, 12.91], [-0.0, 0.02, 14.86], [1.95, 2.54, 14.86], [1.95, 2.23, 16.81], [-9.74, 8.71, 16.81], [-0.0, 2.54, 16.81], [-0.0, 0.02, 18.75], [1.95, 2.54, 18.75], [1.96, 2.22, 20.69], [-9.74, 8.72, 20.68], [-0.0, 2.54, 20.67], [0.01, 0.06, 22.76], [1.93, 2.51, 22.64], [1.96, 2.23, 24.49], [-9.74, 8.73, 24.53], [-0.01, 2.51, 24.59], [0.01, 3.96, 7.14], [-1.95, 2.58, 7.13], [-1.94, 2.21, 8.97], [1.94, 4.57, 8.99], [-0.0, 6.71, 9.01], [0.01, 4.12, 11.0], [-1.95, 2.56, 10.98], [-1.95, 2.23, 12.91], [1.95, 4.58, 12.91], [-0.0, 6.68, 12.91], [-0.0, 4.15, 14.86], [-1.95, 2.54, 14.86], [-1.95, 2.23, 16.81], [1.95, 4.58, 16.81], [-0.0, 6.68, 16.81], [-0.0, 4.15, 18.75], [-1.95, 2.54, 18.75], [-1.94, 2.23, 20.68], [1.95, 4.59, 20.68], [0.0, 6.68, 20.68], [0.01, 4.2, 22.8], [-1.95, 2.51, 22.65], [-1.93, 2.2, 24.48], [1.95, 4.57, 24.49], [0.01, 6.63, 24.6], [1.56, 4.26, 48.87], [-0.19, 4.73, 47.33], [1.57, 4.26, 45.78], [-0.2, 4.73, 42.73], [1.55, 4.27, 41.19], [-0.2, 4.73, 39.64], [1.54, 4.27, 36.53], [-0.21, 4.73, 34.98], [1.54, 4.27, 33.44], [-0.22, 4.73, 30.44], [1.52, 4.27, 28.88], [-0.23, 4.73, 27.35], [-7.96, 10.23, 48.87], [1.98, 2.43, 47.33], [-7.96, 10.23, 45.78], [1.96, 2.44, 42.73], [-7.97, 10.24, 41.19], [1.97, 2.44, 39.64], [-7.98, 10.24, 36.53], [1.95, 2.44, 34.98], [-7.98, 10.24, 33.44], [1.93, 2.43, 30.4], [-7.99, 10.23, 28.87], [1.94, 2.44, 27.32], [0.7, 1.05, 48.87], [-1.05, 1.51, 47.33], [0.7, 1.05, 45.78], [-1.07, 1.52, 42.73], [0.69, 1.05, 41.19], [-1.06, 1.52, 39.64], [0.68, 1.06, 36.53], [-1.08, 1.52, 34.98], [0.68, 1.06, 33.44], [-1.08, 1.51, 30.42], [0.66, 1.05, 28.85], [-1.12, 1.54, 27.35], [-5.79, 7.94, 48.87], [-7.54, 8.4, 47.33], [-5.79, 7.94, 45.78], [-7.56, 8.41, 42.73], [-5.8, 7.94, 41.19], [-7.56, 8.41, 39.64], [-5.82, 7.95, 36.53], [-7.57, 8.41, 34.98], [-5.82, 7.94, 33.44], [-7.58, 8.42, 30.44], [-5.84, 7.95, 28.89], [-7.58, 8.4, 27.35], [-8.82, 7.02, 48.87], [-10.57, 7.48, 47.33], [-8.82, 7.02, 45.78], [-10.59, 7.49, 42.73], [-8.83, 7.02, 41.19], [-10.59, 7.49, 39.64], [-8.85, 7.03, 36.53], [-6.7, 11.62, 34.98], [-8.85, 7.03, 33.44], [-6.72, 11.63, 30.42], [-8.85, 7.02, 28.9], [-6.69, 11.59, 27.34], [-3.63, 5.64, 48.87], [-5.38, 6.11, 47.33], [-3.63, 5.64, 45.78], [-5.39, 6.11, 42.73], [-3.64, 5.65, 41.19], [-5.39, 6.11, 39.64], [-3.65, 5.65, 36.53], [-5.4, 6.11, 34.98], [-3.65, 5.65, 33.44], [-5.42, 6.11, 30.41], [-3.67, 5.64, 28.87], [-5.44, 6.13, 27.34], [-6.66, 4.72, 48.87], [-4.52, 9.32, 47.33], [-6.66, 4.72, 45.78], [-4.53, 9.33, 42.73], [-6.67, 4.73, 41.19], [-4.53, 9.33, 39.64], [-6.68, 4.73, 36.53], [-4.54, 9.33, 34.98], [-6.68, 4.73, 33.44], [-4.54, 9.32, 30.44], [-2.8, 8.86, 28.87], [-4.56, 9.32, 27.36], [-1.47, 3.34, 48.87], [-3.22, 3.81, 47.33], [-1.46, 3.34, 45.78], [-3.23, 3.82, 42.73], [-1.48, 3.35, 41.19], [-3.23, 3.82, 39.64], [-1.49, 3.35, 36.53], [-3.24, 3.82, 34.98], [-1.49, 3.35, 33.44], [-3.26, 3.82, 30.44], [-1.5, 3.36, 28.9], [-3.25, 3.81, 27.36], [-0.6, 6.56, 48.87], [-2.35, 7.02, 47.33], [-0.6, 6.56, 45.78], [-2.36, 7.03, 42.73], [-0.61, 6.57, 41.19], [-2.36, 7.03, 39.64], [-0.62, 6.57, 36.53], [-2.37, 7.03, 34.98], [-0.62, 6.57, 33.44], [-2.39, 7.02, 30.42], [-0.63, 6.56, 28.89], [-2.37, 7.0, 27.34]], "relaxed_positions_A": [[-7.78, 8.09, 7.14], [-5.85, 10.85, 7.13], [-5.84, 10.48, 8.97], [-5.85, 8.7, 8.99], [-7.79, 10.84, 9.01], [-7.78, 8.25, 11.0], [-5.85, 10.82, 10.98], [-5.84, 10.5, 12.91], [-5.84, 8.71, 12.91], [-7.79, 10.81, 12.91], [-7.79, 8.28, 14.86], [-5.84, 10.81, 14.86], [-5.84, 10.5, 16.81], [-5.84, 8.71, 16.81], [-7.79, 10.81, 16.81], [-7.79, 8.28, 18.75], [-5.84, 10.81, 18.75], [-5.84, 10.5, 20.67], [-5.84, 8.73, 20.7], [-7.79, 10.81, 20.7], [-7.77, 8.36, 22.81], [-5.83, 10.79, 22.65], [-5.85, 10.53, 24.46], [-5.85, 8.76, 24.53], [-7.8, 10.77, 24.58], [-3.89, 3.96, 7.14], [-1.95, 6.71, 7.13], [-1.94, 6.35, 8.97], [-1.95, 4.57, 8.99], [-3.9, 6.71, 9.01], [-3.89, 4.12, 11.0], [-1.95, 6.69, 10.98], [-1.95, 6.36, 12.91], [-1.95, 4.58, 12.91], [-3.9, 6.68, 12.91], [-3.9, 4.15, 14.86], [-1.95, 6.68, 14.86], [-1.95, 6.36, 16.81], [-1.95, 4.58, 16.81], [-3.9, 6.68, 16.81], [-3.9, 4.15, 18.75], [-1.95, 6.68, 18.75], [-1.95, 6.36, 20.68], [-1.95, 4.59, 20.7], [-3.9, 6.68, 20.7], [-3.89, 4.21, 22.79], [-1.94, 6.66, 22.66], [-1.95, 6.39, 24.48], [-1.96, 4.62, 24.56], [-3.91, 6.65, 24.58], [-3.89, 8.09, 7.14], [-5.85, 6.71, 7.13], [-5.84, 6.35, 8.97], [-5.85, 4.57, 8.99], [-7.79, 6.71, 9.01], [-3.89, 8.25, 11.0], [-5.85, 6.69, 10.98], [-5.84, 6.36, 12.91], [-5.84, 4.58, 12.91], [-7.79, 6.68, 12.91], [-3.9, 8.28, 14.86], [-5.84, 6.68, 14.86], [-5.84, 6.36, 16.81], [-5.84, 4.58, 16.81], [-7.79, 6.68, 16.81], [-3.9, 8.28, 18.75], [-5.84, 6.68, 18.75], [-5.85, 6.36, 20.68], [-5.84, 4.59, 20.7], [-7.79, 6.67, 20.68], [-3.91, 8.33, 22.77], [-5.86, 6.65, 22.66], [-5.84, 6.35, 24.48], [-5.85, 4.59, 24.53], [-7.79, 6.67, 24.64], [-7.78, 12.23, 7.14], [1.95, 2.58, 7.13], [1.95, 2.21, 8.97], [-9.74, 8.7, 8.99], [-0.0, 2.58, 9.01], [-7.78, 12.38, 11.0], [1.94, 2.56, 10.98], [1.95, 2.23, 12.91], [-9.74, 8.71, 12.91], [0.0, 2.54, 12.91], [0.0, 0.02, 14.86], [1.95, 2.54, 14.86], [1.95, 2.23, 16.81], [-9.74, 8.71, 16.81], [0.0, 2.54, 16.81], [0.0, 0.02, 18.75], [1.95, 2.54, 18.75], [1.94, 2.22, 20.68], [-9.74, 8.72, 20.69], [-0.0, 2.54, 20.69], [-0.01, 0.07, 22.74], [1.93, 2.52, 22.65], [1.94, 2.24, 24.48], [-9.75, 8.74, 24.55], [-0.01, 2.53, 24.61], [0.01, 3.96, 7.14], [-1.95, 2.58, 7.13], [-1.94, 2.21, 8.97], [1.94, 4.57, 8.99], [-0.0, 6.71, 9.01], [0.01, 4.12, 11.0], [-1.95, 2.56, 10.98], [-1.95, 2.23, 12.91], [1.95, 4.58, 12.91], [0.0, 6.68, 12.91], [0.0, 4.15, 14.86], [-1.95, 2.54, 14.86], [-1.95, 2.23, 16.81], [1.95, 4.58, 16.81], [0.0, 6.68, 16.81], [0.0, 4.15, 18.75], [-1.95, 2.54, 18.75], [-1.95, 2.23, 20.67], [1.95, 4.59, 20.7], [0.0, 6.68, 20.69], [-0.0, 4.21, 22.79], [-1.95, 2.52, 22.66], [-1.94, 2.22, 24.47], [1.94, 4.58, 24.51], [0.01, 6.64, 24.63], [1.62, 4.26, 48.93], [-0.13, 4.72, 47.38], [1.62, 4.26, 45.84], [-0.14, 4.73, 42.79], [1.61, 4.27, 41.24], [-0.14, 4.73, 39.7], [1.6, 4.27, 36.58], [-0.15, 4.73, 35.04], [1.6, 4.27, 33.49], [-0.21, 4.74, 30.41], [1.53, 4.28, 28.86], [-0.21, 4.74, 27.32], [-7.9, 10.23, 48.93], [2.04, 2.43, 47.38], [-7.9, 10.23, 45.84], [2.02, 2.43, 42.79], [-7.91, 10.24, 41.24], [2.02, 2.43, 39.7], [-7.92, 10.24, 36.58], [2.01, 2.44, 35.04], [-7.92, 10.24, 33.49], [1.94, 2.44, 30.38], [-7.98, 10.24, 28.85], [1.96, 2.45, 27.3], [0.76, 1.05, 48.93], [-0.99, 1.51, 47.38], [0.76, 1.04, 45.84], [-1.01, 1.52, 42.79], [0.75, 1.05, 41.24], [-1.01, 1.52, 39.7], [0.73, 1.05, 36.58], [-1.02, 1.52, 35.04], [0.73, 1.05, 33.49], [-1.07, 1.53, 30.39], [0.67, 1.06, 28.83], [-1.11, 1.55, 27.32], [-5.74, 7.93, 48.93], [-7.49, 8.4, 47.38], [-5.73, 7.93, 45.84], [-7.5, 8.4, 42.79], [-5.75, 7.94, 41.24], [-7.5, 8.4, 39.7], [-5.76, 7.94, 36.58], [-7.51, 8.4, 35.04], [-5.76, 7.94, 33.49], [-7.57, 8.43, 30.41], [-5.82, 7.97, 28.87], [-7.57, 8.42, 27.32], [-8.77, 7.02, 48.93], [-10.52, 7.48, 47.38], [-8.76, 7.01, 45.84], [-10.53, 7.49, 42.79], [-8.78, 7.02, 41.24], [-10.53, 7.49, 39.7], [-8.79, 7.02, 36.58], [-6.64, 11.62, 35.04], [-8.79, 7.02, 33.49], [-6.71, 11.64, 30.39], [-8.84, 7.04, 28.87], [-6.68, 11.61, 27.31], [-3.57, 5.64, 48.93], [-5.32, 6.1, 47.38], [-3.57, 5.64, 45.84], [-5.34, 6.11, 42.79], [-3.58, 5.64, 41.24], [-5.33, 6.11, 39.7], [-3.59, 5.65, 36.58], [-5.35, 6.11, 35.04], [-3.59, 5.64, 33.49], [-5.41, 6.12, 30.39], [-3.65, 5.66, 28.84], [-5.43, 6.14, 27.32], [-6.6, 4.72, 48.93], [-4.46, 9.32, 47.38], [-6.6, 4.72, 45.84], [-4.47, 9.32, 42.79], [-6.61, 4.72, 41.24], [-4.47, 9.32, 39.7], [-6.62, 4.73, 36.58], [-4.48, 9.32, 35.04], [-6.62, 4.73, 33.49], [-4.53, 9.33, 30.41], [-2.79, 8.87, 28.85], [-4.55, 9.33, 27.33], [-1.41, 3.34, 48.93], [-3.16, 3.81, 47.38], [-1.41, 3.34, 45.84], [-3.17, 3.81, 42.79], [-1.42, 3.35, 41.24], [-3.17, 3.81, 39.7], [-1.43, 3.35, 36.58], [-3.18, 3.81, 35.04], [-1.43, 3.35, 33.49], [-3.24, 3.84, 30.41], [-1.49, 3.38, 28.87], [-3.24, 3.83, 27.32], [-0.54, 6.56, 48.93], [-2.29, 7.02, 47.38], [-0.54, 6.55, 45.84], [-2.31, 7.03, 42.79], [-0.55, 6.56, 41.24], [-2.3, 7.03, 39.7], [-0.56, 6.56, 36.58], [-2.32, 7.03, 35.04], [-0.56, 6.56, 33.49], [-2.38, 7.04, 30.39], [-0.61, 6.57, 28.87], [-2.35, 7.02, 27.31]], "largest_force_eV_per_A": 0.062}, "run_times": ["structure search with the learned potential PET-MAD and D3 (233 atoms): 558 s on 16 vCPUs (AMD EPYC).", "r²SCAN+rVV10 potentials and edges of a bulk crystal in our DFT code, 2 runs (5 to 6 atoms): 4 to 5 s each on 16 vCPUs (AMD EPYC, Intel Xeon).", "HSE06 band edges of a bulk crystal in our DFT code, 2 runs (5 to 6 atoms): 6 to 10 s each on 16 vCPUs (AMD EPYC).", "r²SCAN+rVV10 relaxation of a slab in our DFT code, 5 runs (108 to 233 atoms): 110 to 2,280 s each on 16 vCPUs (AMD EPYC).", "r²SCAN+rVV10 single point of a slab in our DFT code, 5 runs (108 to 233 atoms): 69 to 505 s each on 16 vCPUs (AMD EPYC, Intel Xeon)."]}